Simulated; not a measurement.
{"property": "local vibrational modes of a defect", "host": "4H-SiC", "formula": "SiC", "defect": "As on a site of Si paired with an interstitial O", "symbol": "As_Si–O_i", "charge": "+1", "space_group_of_the_host": "P6_3mc", "series": ["Local modes of an interstitial O paired with another defect, in 4H-SiC", "Local modes of As_Si–O_i in 4H-SiC, by charge", "Local modes of As_Si–O_i(+1) across hosts"], "method": "Every value is calculated by DFT, and not measured, in the plane-wave PAW program VASP 6.6.1, and is in the meta-GGA r²SCAN unless it's under another method's name. The cell has 96 sites, on the lattice of r²SCAN in our DFT code, with one mean-value k-point, a cutoff of 500 eV and the PAW files As_GW, C_GW_new, O_GW_new and Si. Its charge has a uniform background, and its forces no correction for that. Each run began with a rough one in PBEsol, from neutral atoms, whose mismatch in charge can set off a BRMIX warning there. The form and spin that it starts from were the lowest at this charge in HSE06, in a search of many sites, shapes and spins in our DFT code, on an earlier build, in which this charge is stable for some Fermi levels. That leaves out states whose carrier spreads into the host's bands. Such a search misses a lower form in about 4% of cases. r²SCAN relaxed that start, and moved the light atom (O#1) by ±0.02 Å along three axes. The other force constants began as the perfect supercell's in r²SCAN, with guessed springs for new bonds. Those that a local mode needs were then calculated, by further moves along it, until at least 95% of it lay along calculated moves. That analysis is by our own code. To compare methods, the screened hybrid HSE06 and the GGAs PBEsol and RPBE were each set to relax the defect in that cell, and to move it there along the highest of those modes, up to three (only the highest of a degenerate set), allowing for a small change in their shape. All keep that one lattice. Each method's own would change its values. There is no dispersion term, spin–orbit coupling, temperature or zero-point expansion of the lattice.", "lab_check": "For modes of heavier atoms, r²SCAN passed a check against 45 measured lines in semiconductors, with none in an oxide. It found no mode for one. Its harmonic values of the rest were 2.0% off on average and 9% at worst, and its changes between defects in one host were 8% off, with the right sign in 269 of the 270 that were over 3%. HSE06 was about 2% off, and PBEsol and RPBE 3 to 4% too low. Over both H and heavier atoms, 45 isotope shifts were 4.6% off. Most of the measured lines were read in abstracts, reviews and tables, and no mode in a gap of the host's bands was among them.", "known_error": "In 95 defects in oxides, nitrides and other crystals with wide gaps, a cell of about twice this size changed local modes by 0.5% on average and 2.6% at most, but for one that relaxed otherwise. A 2×2×2 k-mesh changed those of about 120 defects by 0.2% on average and 3% at most. Harder PAW files at 950 eV changed 115 defects' modes by 0.5% on average and 7% at most. Moving every atom changed three defects' by at most 0.2%. A mode near a band's edge can count as local in one cell and not in another, and one can be missed if it's weakly localised, above all in a gap, or if it lies mostly on a displaced neighbour. Under 1,000 cm⁻¹ HSE06's values, which come from its forces, are now and then rough. ", "definitions": "A local mode here lies outside the perfect crystal's phonon bands (over 1% above their top, or in a gap and 2.5% clear of them), and has at least 30% of its kinetic energy on the light atoms and their neighbours. The defect's other atoms may have modes of their own, which are given apart, and only where they were calculated and lie over 2% above the bands. The point group is that of the atoms within about 3 Å of the defect, to 0.05 Å. Modes that it makes degenerate are given as one, at their mean, since the cell's shape and its k-points can split them, and can lower the point group too. Wavenumbers are harmonic unless they're called anharmonic, and are for each element's commonest isotope. Whether a mode shows in infrared absorption or Raman scattering isn't calculated. A light atom's force constants and own wavenumbers are with every other atom held, along its three principal axes, and aren't lines of a spectrum. Its quartiles are those of the wavenumbers among which its kinetic energy along that axis is shared once all atoms move. Inside the host's bands these are rough, since they rest mostly on the perfect crystal's force constants, and are no sharp lines. A small v is a vacancy.", "structure_in_r²SCAN": {"shape": "One As lies on a 4-fold site of Si, with 4 C at 1.89 to 1.92 Å. One O lies 0.97 Å from a 4-fold site of C, with 1 C at 1.38 Å and 2 Si at 1.60 to 2.03 Å. Those two atoms are 2.65 Å apart. Of the host's other atoms, these have drawn apart: Si–C from 1.90 to 2.78 Å.", "point_group": "C1", "atoms_Å": {"O#1": "0.000 0.000 0.000", "C#2": "-0.457 -0.356 1.254", "Si#3": "-0.403 -0.289 -1.520", "Si#4": "1.142 0.604 1.563", "As#5": "-2.065 0.592 1.547"}, "largest_force_left_eV/Å": 0.003}, "electrons_in_r²SCAN": {"net_spin_μB": 0, "least_gap_within_one_spin_at_the_k_point_eV": 2.99, "energies_of_other_net_spins_above_it_unrelaxed_eV": {"2 μB": 2.95}}, "top_of_the_host's_phonon_bands_in_r²SCAN": "956 cm⁻¹, from the force constants of a perfect cell of 160 sites. Those lack the long-range field of the longest longitudinal optical waves, which may lie higher, or in a gap. Without that field a gap among the optical bands can also close, and a mode in it then isn't listed.", "local_modes": [{"r²SCAN_wavenumber_cm⁻¹": 1310, "degeneracy": 1, "lies": "37% above the host's phonon bands", "motion": "O#1 moves to and fro between C#2 and Si#3, lengthening one distance as it shortens the other: an asymmetric stretch.", "shares_of_its_kinetic_energy": {"O#1": 0.6, "C#2": 0.34, "Si#3": 0.04}, "moves_for_a_longest_of_1": {"O#1": "0.12 0.09 -0.99", "C#2": "-0.32 -0.30 0.75", "Si#3": "0.06 0.05 0.17"}, "changes_of_bonds_with_those_moves": {"O#1–C#2": 1.83, "O#1–Si#3": -1.08, "O#1–Si#4": 0.71}, "direction_of_O#1's_move": "9° from the c axis", "isotopes_in_r²SCAN": [{"change": "¹⁸O in place of ¹⁶O at O#1", "wavenumber_cm⁻¹": 1266, "shift_cm⁻¹": -44.0}, {"change": "¹³C in place of ¹²C at C#2", "wavenumber_cm⁻¹": 1293, "shift_cm⁻¹": -17.0}], "by_method_cm⁻¹": {"r²SCAN": 1310, "HSE06": 1354, "PBEsol": 1290, "RPBE": 1277}, "methods'_range_as_%_of_their_mean": 5.9}], "light_atoms_in_r²SCAN": [{"atom": "O#1", "neighbours_Å": {"C#2": 1.381, "Si#3": 1.599, "Si#4": 2.028}, "principal_axes": [{"axis": "-0.09 -0.06 0.99", "force_constant_eV/Å²": 68.2, "own_wavenumber_cm⁻¹": 1077, "quartiles_cm⁻¹": [530, 1310, 1310]}, {"axis": "0.83 0.55 0.11", "force_constant_eV/Å²": 14.0, "own_wavenumber_cm⁻¹": 488, "quartiles_cm⁻¹": [310, 440, 500]}, {"axis": "-0.56 0.83 0.00", "force_constant_eV/Å²": 3.74, "own_wavenumber_cm⁻¹": 252, "quartiles_cm⁻¹": [150, 150, 300]}]}], "bonds_by_method_Å": {"O#1–C#2": {"r²SCAN": 1.381, "HSE06": 1.371, "PBEsol": 1.379, "RPBE": 1.387}}, "host_crystal": {"primitive_cell_Å": ["3.0779 0.0000 0.0000", "-1.5390 2.6655 0.0000", "0.0000 0.0000 10.0772"], "supercell_matrices": {"96 sites": [[4, 2, 0], [-2, 2, 0], [1, 2, 1]]}}, "run_times": ["r²SCAN relaxation, force constants and local modes, in VASP, in the small cell (97 atoms): 998 s on 16 vCPUs (AMD EPYC).", "HSE06 relaxation and displacements, in VASP, in the small cell (97 atoms): 1,008 s on 32 vCPUs (AMD EPYC).", "PBEsol relaxation and displacements, in VASP, in the small cell (97 atoms): 177 s on 16 vCPUs (AMD EPYC).", "RPBE relaxation and displacements, in VASP, in the small cell (97 atoms): 209 s on 16 vCPUs (AMD EPYC).", "r²SCAN single point at another spin, in VASP, in the small cell (97 atoms): 167 s on 16 vCPUs (AMD EPYC)."]}